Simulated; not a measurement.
{"material": "P6₃/mmc Er(10-11) on Fm-3m CaO(100)", "family": "metals on semiconductors and insulators", "design": {"substrate": "CaO", "film": "Er", "fit": 1}, "method": "One abrupt interface between two stoichiometric slabs in vacuum, at 0 K, with the film strained to the substrate. Indices are on the axes of each space group's standard setting. Each crystal was relaxed beforehand in r²SCAN+rVV10 in VASP. The learned potential PET-MAD ranked its faces and endings, and with D3 chose the arrangement, and but for magnetic metals and some other magnets set the film's thinning and inner displacements and each slab's far face, which DFT holds as they are. r²SCAN+rVV10 in our DFT code (PAW, 480 eV, dipole correction) relaxed up to 6 Å on each side of the interface, and the same atoms of each slab alone, for up to three pairs of endings. The values are those of the pair with the highest work of separation less the cost of its two cuts, which is the potential's less what the bare slabs gain in DFT. Band edges are those of the unstrained bulk crystals in HSE06, plus any spin–orbit shift from r²SCAN in VASP, lined up by the atoms' potentials in each slab's middle, and followed to the interface along any field there.", "check_against_measurements": {"summary": "The barriers were compared with published measurements on 249 pairs, whatever face was measured and with a pair's two barriers related by its measured gap, and were 0.45 eV off for electrons and 0.53 for holes (root mean square), with the largest misses on wide gaps. Their differences between two substrates under one metal beat predicting none, though for electrons only narrowly without the gaps of over 5 eV, but those between two metals on one substrate didn't: they were 0.44 eV off against 0.38, though 70% of those measured at 0.2 eV or more had the right sign. The works were compared with those of 62 pairs, mostly from liquid drops on ceramics or glass and then raised by 28% (the median by which the solid metals' calculated surface energies exceed their liquids' measured surface tensions), and were 0.76 J/m² too high on average, most of all on nitrides, SiC and diamond, and their differences were worse than predicting none (1.04 against 0.54 J/m²). The dipole is unchecked. Where two metals' barriers were calculated to differ by 0.65 eV or more, the measured difference was typically a third of that, so a ranking of metals is the calculation's, and may not hold in real contacts. The 25 electron barriers that were calculated at 0.6 eV or less, with 1.5 eV or more for holes, were 0.5 eV too low on average. About a fifth of the library was added after this comparison: most of its magnets, ordered alloys and semimetals, every crystal of over 24 atoms, and those with Pr, Nd or a noble gas. Eleven electron barriers with those metals, seven of them Cr's, were then 0.77 eV off, or 0.43 without Cr on BN, which was 2.2 eV too low. Three more were stopped unfinished.", "properties": {"electron barrier": {"bar": "missed, with an error in a change of substrate of 0.63 eV, against a bar of 0.40 and 1.31 for predicting no change", "least_change_taken_as_resolved": "0.65 eV"}, "hole barrier": {"bar": "missed, with an error in a change of substrate of 0.80 eV, against a bar of 0.40 and 1.71 for predicting no change", "least_change_taken_as_resolved": "0.8 eV"}}, "failed": {"a barrier's change between two metals on one substrate": "an error of 0.44 eV, against a bar of 0.40 and 0.38 for predicting no change", "work of separation": "an error in a change of 1.04 J/m², against a bar of 0.45 and 0.54 for predicting no change"}}, "known_limit": "Against measurements of liquid metals on crystals with a gap, this method's works of separation did worse than predicting no change. They are those of ideal, clean faces, and can be many times the measured ones, above all on diamond, SiC and nitrides. Where our DFT code holds a lanthanide's 4f shell in the core, it uses pslibrary's PAW files with an added f projector. That projector was set by agreement with VASP, so a repeat in VASP isn't wholly independent. Our DFT code often warns that a k-mesh, which is shifted off Γ, lacks the crystal's symmetry. For 107 bulk crystals with that warning, the HSE06 gaps were within 0.1 eV of VASP's. Its effect on the slabs is untested.", "warnings": ["The 4f electrons of Er are held in the core, as for a trivalent atom, by pslibrary's PAW files with an added f projector that was set by agreement with VASP.", "Nothing tests how far the two crystals would react in time, or whether this interface could be grown. Other faces, endings or oxygen contents can give very different values."], "caution": "Some of these results are doubtful; see the notes after them.", "substrate": {"formula": "CaO", "space_group": "Fm-3m", "lattice_lengths_A": [4.793, 4.793, 4.793], "face": "(100)", "cells_in_the_ending": 1, "outer_planes_before_relaxing": "CaO, CaO at 2.4 Å", "on_the_relaxed_bare_face": "each element's outermost atom lies at a depth of 0.0 Å for Ca and 0.0 Å for O", "hse06_gap_eV": 5.31, "r2scan_rvv10_gap_without_spin_orbit_coupling_eV": 4.16, "spin_orbit_coupling_included": false, "bare_ionisation_energy_eV": 5.2, "bare_electron_affinity_eV": -0.12}, "film": {"formula": "Er", "space_group": "P6_3/mmc", "lattice_lengths_A": [3.568, 3.568, 5.516], "face": "(10-11)", "cells_in_the_ending": 1, "outer_planes_before_relaxing": "Er, Er at 0.4 Å, Er at 2.7 Å", "note": "The lattice lengths are the unstrained crystal's, and the bare levels the strained film's.", "bare_work_function_eV": 3.3}, "fit": "3 cells of Er(10-11) on 6 of CaO(100), with [2-1-1-3] along [011], in 68.9 Å² and 126 atoms; the film is strained by +3.9% and −2.0% in the plane and −0.7% along its normal", "values": {"electron_barrier_eV": 0.41, "hole_barrier_eV": 4.9, "work_of_separation_J_per_m2": 1.15, "shortest_distance_across_A": 2.29, "interface_dipole_eV": 3.0}, "standard_errors": {"electron_barrier_eV": 0.08, "hole_barrier_eV": 0.08, "interface_dipole_eV": 0.08}, "definitions": {"electron_barrier_eV": "The substrate's conduction edge less the Fermi level.", "hole_barrier_eV": "The Fermi level less the substrate's valence edge.", "work_of_separation_J_per_m2": "The energy to part the interface into two relaxed slabs, with the film still strained.", "shortest_distance_across_A": "The shortest distance between an atom of the substrate and one of the film.", "interface_dipole_eV": "How far joining raises the film's levels against the substrate's, from where a common vacuum level puts them.", "standard_errors": "Rough allowances for tied endings, a field in a slab, charge in r²SCAN's bands or a semimetal's gap on the k-mesh. They aren't statistical, and leave out the method's own error."}, "search": ["the learned potential PET-MAD, with D3's dispersion, relaxed 32 placings, and has a work of separation of 1.23 J/m² for this one", "CaO ends, before relaxing and in one cell of its face, in CaO, CaO at 2.4 Å", "Er ends, before relaxing and in one cell of its face, in Er, Er at 0.4 Å, Er at 2.7 Å", "the potential has no spin, and was given Y in place of Er"], "other_endings": [], "bonding": "shortest distance across 2.29 Å (Er–O, the film's atom first); contacts within 1.17 times their covalent radii and 0.7 Å of both atoms' shortest: Er–O 8.7 per nm² at 2.29–2.67 Å", "structure": {"cell_A": [[-6.778, 0.0, 0.0], [-3.389, -10.168, 0.0], [0.0, 0.0, 44.8]], "symbols": "Ca O Ca O Ca O Ca O Ca O Ca O Ca O Ca O Ca O Ca O Ca O Ca O Ca O Ca O Ca O Ca O Ca O Ca O Ca O Ca O Ca O Ca O Ca O Ca O Ca O Ca O Ca O Ca O Ca O Ca O Ca O Ca O Ca O Ca O Ca O Ca O Ca O Ca O Ca O Ca O Ca O Ca O Ca O Ca O Ca O Ca O Ca O Ca O Er Er Er Er Er Er Er Er Er Er Er Er Er Er Er Er Er Er Er Er Er Er Er Er Er Er Er Er Er Er", "substrate_atoms": 96, "positions_from_the_learned_potential_A": [[-5.08, -5.09, 7.09], [-6.78, -6.78, 7.12], [-6.78, -6.78, 9.46], [-5.08, -5.08, 9.47], [-5.08, -5.08, 11.85], [-6.78, -6.78, 11.85], [-6.78, -6.78, 14.25], [-5.08, -5.08, 14.25], [-5.08, -5.08, 16.64], [-6.78, -6.78, 16.64], [-6.78, -6.78, 19.04], [-5.08, -5.08, 19.04], [-5.07, -5.09, 21.42], [-6.77, -6.76, 21.44], [-6.85, -6.8, 23.79], [-5.05, -5.08, 23.93], [-5.08, -1.7, 7.09], [-6.78, -3.39, 7.12], [-6.78, -3.39, 9.46], [-5.08, -1.69, 9.47], [-5.08, -1.69, 11.85], [-6.78, -3.39, 11.85], [-6.78, -3.39, 14.25], [-5.08, -1.69, 14.25], [-5.08, -1.69, 16.64], [-6.78, -3.39, 16.64], [-6.78, -3.39, 19.04], [-5.08, -1.69, 19.04], [-5.08, -1.7, 21.41], [-6.77, -3.39, 21.47], [-6.75, -3.4, 23.83], [-5.05, -1.7, 23.95], [-8.47, -5.09, 7.09], [-3.39, -6.78, 7.12], [-3.39, -6.78, 9.46], [-1.7, -5.08, 9.47], [-1.69, -5.08, 11.85], [-3.39, -6.78, 11.85], [-3.39, -6.78, 14.25], [-1.69, -5.08, 14.25], [-1.69, -5.08, 16.64], [-3.39, -6.78, 16.64], [-3.39, -6.78, 19.04], [-1.69, -5.08, 19.04], [-8.47, -5.09, 21.4], [-3.41, -6.76, 21.45], [-3.36, -6.81, 23.84], [-8.45, -5.1, 23.94], [-1.69, -1.7, 7.09], [-3.39, -3.39, 7.12], [-3.39, -3.39, 9.46], [-1.7, -1.69, 9.47], [-1.69, -1.69, 11.85], [-3.39, -3.39, 11.85], [-3.39, -3.39, 14.25], [-1.69, -1.69, 14.25], [-1.69, -1.69, 16.64], [-3.39, -3.39, 16.64], [-3.39, -3.39, 19.04], [-1.69, -1.69, 19.04], [-1.69, -1.68, 21.41], [-3.38, -3.38, 21.47], [-3.33, -3.4, 23.83], [-1.65, -1.68, 23.98], [-5.08, -8.48, 7.09], [-3.39, -0.0, 7.12], [-3.39, -0.0, 9.46], [-5.08, -8.47, 9.47], [-5.08, -8.47, 11.85], [-3.39, 0.0, 11.85], [-3.39, 0.0, 14.25], [-5.08, -8.47, 14.25], [-5.08, -8.47, 16.64], [-3.39, 0.0, 16.64], [-6.78, -10.17, 19.04], [-5.08, -8.47, 19.04], [-5.09, -8.47, 21.4], [-3.38, -0.02, 21.45], [-6.83, -10.13, 23.82], [-5.14, -8.45, 23.94], [-8.47, -8.48, 7.09], [-6.78, -0.0, 7.12], [-6.78, -0.0, 9.46], [-8.47, -8.47, 9.47], [-8.47, -8.47, 11.85], [-10.17, -10.17, 11.85], [-6.78, 0.0, 14.25], [-8.47, -8.47, 14.25], [-8.47, -8.47, 16.64], [-10.17, -10.17, 16.64], [-6.78, 0.0, 19.04], [-8.47, -8.47, 19.04], [-8.48, -8.47, 21.37], [-0.02, -0.01, 21.45], [-10.13, -10.11, 23.83], [-8.5, -8.47, 23.66], [-7.88, -3.35, 37.71], [-4.46, -2.55, 37.29], [-3.11, -4.69, 35.08], [-6.46, -3.81, 34.62], [-4.03, -2.6, 32.26], [-1.73, -5.08, 31.81], [-6.29, -3.74, 29.27], [-2.9, -3.15, 28.99], [-8.34, -5.2, 26.43], [-5.01, -5.03, 26.26], [-9.01, -6.74, 37.71], [-5.59, -5.94, 37.29], [-4.24, -8.08, 35.08], [-7.59, -7.2, 34.62], [-5.16, -5.99, 32.26], [-2.86, -8.47, 31.81], [-7.06, -7.2, 29.39], [-3.66, -6.5, 29.04], [-8.8, -8.64, 26.84], [-5.35, -8.34, 26.25], [-10.14, -10.13, 37.71], [-6.72, -9.33, 37.29], [-1.98, -1.3, 35.08], [-5.33, -0.42, 34.62], [-6.29, -9.37, 32.26], [-0.6, -1.69, 31.81], [-4.8, -0.43, 29.59], [-4.74, -9.9, 29.14], [-1.51, -1.65, 26.28], [-4.96, -1.72, 26.31]], "relaxed_positions_A": [[-5.08, -5.09, 7.09], [-6.78, -6.78, 7.12], [-6.78, -6.78, 9.46], [-5.08, -5.08, 9.47], [-5.08, -5.08, 11.85], [-6.78, -6.78, 11.85], [-6.78, -6.78, 14.25], [-5.08, -5.08, 14.25], [-5.08, -5.08, 16.64], [-6.78, -6.78, 16.64], [-6.78, -6.78, 19.04], [-5.08, -5.08, 19.04], [-5.09, -5.09, 21.43], [-6.79, -6.78, 21.43], [-6.83, -6.78, 23.78], [-5.07, -5.09, 23.88], [-5.08, -1.7, 7.09], [-6.78, -3.39, 7.12], [-6.78, -3.39, 9.46], [-5.08, -1.69, 9.47], [-5.08, -1.69, 11.85], [-6.78, -3.39, 11.85], [-6.78, -3.39, 14.25], [-5.08, -1.69, 14.25], [-5.08, -1.69, 16.64], [-6.78, -3.39, 16.64], [-6.78, -3.39, 19.04], [-5.08, -1.69, 19.04], [-5.1, -1.7, 21.43], [-6.79, -3.39, 21.44], [-6.76, -3.4, 23.8], [-5.1, -1.71, 23.84], [-8.47, -5.09, 7.09], [-3.39, -6.78, 7.12], [-3.39, -6.78, 9.46], [-1.7, -5.08, 9.47], [-1.69, -5.08, 11.85], [-3.39, -6.78, 11.85], [-3.39, -6.78, 14.25], [-1.69, -5.08, 14.25], [-1.69, -5.08, 16.64], [-3.39, -6.78, 16.64], [-3.39, -6.78, 19.04], [-1.69, -5.08, 19.04], [-8.48, -5.08, 21.43], [-3.41, -6.78, 21.44], [-3.39, -6.79, 23.82], [-8.46, -5.09, 23.87], [-1.69, -1.7, 7.09], [-3.39, -3.39, 7.12], [-3.39, -3.39, 9.46], [-1.7, -1.69, 9.47], [-1.69, -1.69, 11.85], [-3.39, -3.39, 11.85], [-3.39, -3.39, 14.25], [-1.69, -1.69, 14.25], [-1.69, -1.69, 16.64], [-3.39, -3.39, 16.64], [-3.39, -3.39, 19.04], [-1.69, -1.69, 19.04], [-1.7, -1.69, 21.43], [-3.39, -3.39, 21.44], [-3.38, -3.4, 23.8], [-1.71, -1.7, 23.9], [-5.08, -8.48, 7.09], [-3.39, -0.0, 7.12], [-3.39, -0.0, 9.46], [-5.08, -8.47, 9.47], [-5.08, -8.47, 11.85], [-3.39, 0.0, 11.85], [-3.39, 0.0, 14.25], [-5.08, -8.47, 14.25], [-5.08, -8.47, 16.64], [-3.39, 0.0, 16.64], [-6.78, -10.17, 19.04], [-5.08, -8.47, 19.04], [-5.1, -8.47, 21.43], [-3.4, -0.0, 21.42], [-6.86, -10.16, 23.77], [-5.15, -8.47, 23.9], [-8.47, -8.48, 7.09], [-6.78, -0.0, 7.12], [-6.78, -0.0, 9.46], [-8.47, -8.47, 9.47], [-8.47, -8.47, 11.85], [-10.17, -10.17, 11.85], [-6.78, 0.0, 14.25], [-8.47, -8.47, 14.25], [-8.47, -8.47, 16.64], [-10.17, -10.17, 16.64], [-6.78, 0.0, 19.04], [-8.47, -8.47, 19.04], [-8.5, -8.47, 21.42], [-0.02, -0.0, 21.44], [-10.18, -10.15, 23.81], [-8.53, -8.47, 23.79], [-7.6, -3.27, 37.24], [-4.19, -2.46, 36.82], [-2.84, -4.6, 34.62], [-6.18, -3.72, 34.15], [-3.75, -2.51, 31.79], [-1.46, -4.99, 31.35], [-6.22, -3.64, 28.97], [-2.88, -3.25, 28.7], [-8.29, -5.14, 26.39], [-4.98, -5.07, 26.25], [-8.73, -6.66, 37.24], [-5.32, -5.85, 36.82], [-3.97, -7.99, 34.62], [-7.31, -7.11, 34.15], [-4.88, -5.9, 31.79], [-2.59, -8.38, 31.35], [-6.87, -7.09, 29.02], [-3.5, -6.55, 28.67], [-8.68, -8.54, 26.46], [-5.38, -8.46, 26.24], [-9.86, -10.05, 37.24], [-6.45, -9.24, 36.82], [-1.71, -1.21, 34.62], [-5.05, -0.33, 34.15], [-6.01, -9.29, 31.79], [-0.33, -1.6, 31.35], [-4.2, -0.29, 29.11], [-4.11, -9.97, 28.71], [-1.7, -1.66, 26.19], [-5.09, -1.69, 26.36]], "largest_force_eV_per_A": 0.065}, "notes_on_the_results": {"warnings": ["The slab of CaO carries a field, by which its levels are put 0.56 eV lower at the interface than in its middle. The values are less sure for that.", "The joined cell has rearranged, moving an atom of Er in Er by 2.0 Å, and another search could end elsewhere."]}, "run_times": ["structure search with the learned potential PET-MAD and D3 (126 atoms): 204 s on 16 vCPUs (Intel Xeon).", "r²SCAN+rVV10 potentials and edges of a bulk crystal in our DFT code (2 atoms): 4 s on 16 vCPUs (AMD EPYC).", "HSE06 band edges of a bulk crystal in our DFT code (2 atoms): 9 s on 16 vCPUs (AMD EPYC).", "r²SCAN+rVV10 relaxation of a slab in our DFT code, 2 runs (126 atoms): 4,294 to 5,492 s each on 16 vCPUs (Intel Xeon).", "r²SCAN+rVV10 single point of a slab in our DFT code (126 atoms): 4,133 s on 16 vCPUs (Intel Xeon).", "r²SCAN+rVV10 relaxation of a slab in our DFT code, 2 runs (30 to 96 atoms): 48 to 98 s each on 16 vCPUs (AMD EPYC, Intel Xeon).", "r²SCAN+rVV10 single point of a slab in our DFT code, 2 runs (30 to 96 atoms): 87 to 139 s each on 16 vCPUs (Intel Xeon)."]}